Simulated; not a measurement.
{"film": "amorphous In–Ga–Zn oxide (In:Ga:Zn = 2:1:1)", "defect": "an added N₂ molecule", "series": "N₂ molecules in amorphous In–Ga–Zn oxide (In:Ga:Zn = 2:1:1), from site to site", "method": "Plane-wave PAW DFT in our DFT code, at the one k-point (¼, ¼, ¼) and at the film's own fixed lattice. r²SCAN found the structures, with the middle of a smooth cutoff at 330 eV in the searches and then at 540 eV. HSE06, DD-PBE0 and HISS are single points at those structures, at 510 eV. DD-PBE0 has 1/ε∞ = 0.267 of exact exchange, by the film's calculated ε∞, and HISS is a double range-separated hybrid. An even number of electrons was relaxed without spin, and then tested for a lower magnetic state in r²SCAN, but not in the hybrids. \"HSE06, relaxed\" is no single point, but has each structure converged again in HSE06. At each charge DFT relaxed starting structures about the site. Where a first round of those gave a form of the wanted sort, with an even number of electrons, a learned potential proposed more. The lowest form of that sort was taken, which needn't be the lowest in the cell. Where hops were searched, it then settled, step by step, into any lower minimum that it reaches with its charge kept, either over less than 0.2 eV or, if that minimum is no hop away, by a way no higher than its lowest hop. The film wasn't annealed about it. Only whole, neutral N₂ was searched. The first starts lay within about 3.5 Å of the chosen O, and were followed wherever they relaxed to. No dispersion correction was added, which would lower a molecule's energy in the film. Its turning and rattling are treated as harmonic vibrations, which is crude in a wide void. A formation energy counts from the free molecule at rest. The edges are from a 2×2×2 mesh through Γ. Electrons that spread over more than a quarter of the atoms are the band's, and give no value. Atoms' charges and spins, lengths and harmonic wavenumbers are r²SCAN's, the last with all but the defect's own atoms held. A free energy adds the ideal gases, those atoms' modes and an O₂'s spin states, less the chosen O's three modes for each O of the film that those atoms include or replace, and no other change in the film's vibrations or edges. To see whether the glass itself had relaxed, each of r²SCAN's forms was undone and relaxed, which can miss a gain. A form one hop away wasn't, and may include one. It's the end of a hop that was recorded, and others may end lower. In, Ga and Zn count as bonded to O, F or N within 2.65, 2.35 and 2.5 Å, and to Cl within 0.35 more. Two anions are bonded within 2.1 Å, or 2.3 with Cl. A metal's count of O leaves out an added O₂. Its bond to O is broken or made if it passes that length by 0.15 Å on both sides. Coordinates are in Å from the middle of the defect's anions, or from the O that has most of a lone hole, as are a form's distances to the chosen site and to other forms. The film's change leaves out any atom that is added or taken out, with its bonds.", "film's_making": "The film is modelled by 8 cubic, periodic and stoichiometric cells of 171 atoms, with no surface and no hydrogen of their own. A learned potential cooled each from a melt, at 10 K/ps from 1,900 to 700 K, at no pressure. r²SCAN relaxed the cells to zero pressure, though a cube keeps a shear stress of about 1 GPa, and aged them: it put a vacancy (neutral, and +2) or a proton at each O, or a hydride beside each metal atom, relaxed, undid that and relaxed again, and kept any form that was over 0.04 eV lower with no O–O or metal–metal bond. A wider search can still find lower ones. A sputtered or ALD film isn't made so, and its structure may differ.", "known_errors": "At 30 sites of ten such defects in three compositions, r²SCAN's search was repeated with up to twice the starts and other random shakes. Of their 55 forms, 51 kept their energy within 0.05 eV. The other four differed by 0.3 to 0.5 eV (20 to 35% of r²SCAN's mean gap), two each way, so a search can miss a lower form. In cells four times as large, relaxed again in r²SCAN at the lower cutoff and with no new search, 55 formation energies moved by 0.13 eV, and 39 levels by 0.12 (root mean squares; both about 9% of that gap). Those of charged added O, of two holes and of two trapped electrons moved by up to 0.5. At the same structures, 16 r²SCAN levels differed in VASP by 0.04 eV, and 47 formation energies by 0.08 (root mean squares; 3 and 6% of that gap).", "lab_check": "No energy or level of this defect in an amorphous film was compared with a measurement, so those and their trends with composition are unchecked.", "cell": {"atoms": "In36 Ga18 Zn18 O99", "side_Å": 13.0, "film's_density_g/cm³": 6.1}, "site": "cell 4, site 163, an O that was chosen beside its cell's widest void", "cell's_gap_eV": {"r²SCAN": 1.24, "HSE06": 2.34, "DD-PBE0": 3.2, "HISS": 3.27, "HSE06, relaxed": 2.38}, "charges": [{"charge": "0", "starting_structures": "27", "it_is": "an N₂ molecule", "bonds": ["N–N at 1.097 Å"], "its_anions": [{"atom": "N", "its_metals_(and_how_many_O_each_has)": "none", "Bader_charge_e": -0.06}, {"atom": "N", "its_metals_(and_how_many_O_each_has)": "none", "Bader_charge_e": -0.03}], "from_the_chosen_site_Å": 2.51, "film's_change": {"furthest_move": "In by 0.56 Å", "move_over_0.5_Å": "1 In", "bonds_broken": "1 In–O", "bonds_made": "2 In–O"}, "atoms_within_3.5_Å_xyz": "N 0.45 0.25 -0.18; N -0.45 -0.25 0.18; O -0.40 2.63 0.16; O -0.29 0.02 2.66; O 1.77 -1.84 -0.92; In -1.98 1.61 -0.98; Ga 0.64 -1.61 -2.35; O -0.89 -0.66 -2.89; In 2.93 -0.04 -1.10; In 1.67 -0.72 2.58; O 2.94 0.25 1.14; O -3.01 -0.16 -1.15; O 1.64 -0.04 -2.87; O -0.76 -2.88 -1.65; O 0.38 -2.75 1.99", "its_own_atoms'_wavenumbers_cm⁻¹": [2351, 254, 243, 216, 171, 108], "formation_energy_eV": {"r²SCAN": 1.15, "HSE06": 1.41, "DD-PBE0": 1.36, "HISS": 1.11, "HSE06, relaxed": 1.42}, "to_add_for_a_free_energy_eV": {"against": "1 bar of N₂", "100 °C": 0.6}}], "note_on_the_runs": "A run of rough relaxations has up to four, with the time of all and the steps of the longest.", "run_times": ["rough r²SCAN relaxations of a search, in our DFT code, 8 runs (171 to 173 atoms): 98 to 1,623 s each on 4 vCPUs (AMD EPYC, Intel Xeon).", "relaxations with a learned potential, and not DFT (173 atoms): 5 s on one shared H100.", "r²SCAN relaxation and single point, in our DFT code (173 atoms): 187 s on 8 vCPUs (AMD EPYC).", "single points in HSE06, DD-PBE0, HISS, with the search for lower states, in our DFT code (173 atoms): 49 s on one H100.", "HSE06 relaxation and single point, in our DFT code (173 atoms): 24 s on one H100.", "r²SCAN force constants by finite differences, in our DFT code, 2 runs (171 to 173 atoms): 405 to 415 s each on 8 vCPUs (AMD EPYC, Intel Xeon).", "the molecule N₂ in each method, with its modes, in our DFT code (2 atoms): 489 s on 8 vCPUs (Intel Xeon).", "rough r²SCAN relaxations of a search, in our DFT code (171 atoms): 51 s on 8 vCPUs (AMD EPYC).", "r²SCAN relaxation and single point, in our DFT code (171 atoms): 14 s on one H200.", "single points in HSE06, DD-PBE0, HISS, with the search for lower states, in our DFT code (171 atoms): 39 s on one H200.", "HSE06 relaxation and single point, in our DFT code (171 atoms): 27 s on one H200.", "single points in r²SCAN, HSE06, DD-PBE0, HISS, with the search for lower states, in our DFT code (171 atoms): 123 s on one H200.", "single points in HSE06, with the search for lower states, in our DFT code (171 atoms): 37 s on one H200."]}